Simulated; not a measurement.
{"formula": "Sc2MgPd5", "space_group": "Pbam", "property": "Bader charges", "method": {"name": "r²SCAN, with Bader's analysis of the density", "program": "our DFT code", "known_error": "In our tests on over 100 crystals, our DFT code's and VASP's mean charges of an element differed by 0.01 e in the median, and by about 0.3 e at most, in perchlorates, where our DFT code's match a calculation with all the electrons."}, "notes": ["Sites are numbered by element in the order of the structure's list, and are given only where an element's atoms differ by 0.05 e or more.", "A Bader charge is not an oxidation state: in a salt it's usually smaller, and in an alloy it also counts how the atoms share the space.", "Our own script averages the atoms' charges, and gives any maximum of the density on a bond between two like atoms of a non-metal or metalloid to those atoms.", "Electrons between the atoms, as in an electride, count as an atom's unless the density has a maximum there."], "structure": {"cell": {"a": 5.596, "b": 11.096, "c": 4.141}, "sites": [["Sc", "4g", 0.1858, 0.3586, 0], ["Mg", "2b", 0, 0, 0.5], ["Pd", "2d", 0, 0.5, 0.5], ["Pd", "4g", 0.2006, 0.1124, 0], ["Pd", "4h", 0.0618, 0.7519, 0.5]], "relaxed_in": "r²SCAN", "starting_structure": "a guess, made by putting other elements into another crystal's structure, and relaxing or resizing it with learned potentials"}, "values": {"mean_charges_e": {"Sc": 1.63, "Mg": 1.57, "Pd": -0.97}, "charges_of_unlike_sites_e": {"Pd1": -0.98, "Pd2": -1.09, "Pd3": -0.83}, "mean_basin_volumes_Å3": {"Sc": 10.2, "Mg": 5.5, "Pd": 20.6}}, "ground_state": {"method": "r²SCAN", "program": "our DFT code", "energy_above_hull_meV_per_atom": 0, "magnetic_order": "none"}, "run_times": {"this_property": ["Our DFT code, r²SCAN single point with Bader charges (16 atoms, 378 k-points): 33 s on 16 vCPUs (Intel Xeon)."]}}